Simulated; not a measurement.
{"formula": "La8Sn3Bi3", "space_group": "C2", "property": "magnetic ordering temperature, exchange couplings and magnons", "method": {"name": "r²SCAN linear response, with a classical Monte Carlo", "program": "The DFT code and UppASD 6.0.2"}, "notes": ["The spins are turned slightly, with all the electrons free to relax, and the energy is mapped on E = −Σ J e·e over pairs of unit vectors, so a positive J favours parallel spins.", "The Curie–Weiss temperature is much rougher than an ordering temperature, and can have the wrong sign where couplings compete.", "A coupling's neighbours are the number of such pairs that an atom of its first site has, on average.", "An element's sites are numbered as they come in the structure.", "The values leave out spin–orbit coupling."], "caution": "Some of these results are doubtful; see the notes after them.", "structure": {"cell": {"a": 13.877, "b": 9.807, "c": 9.807, "beta": 134.87}, "sites": [["La", "4c", 0.0733, 0, 0.7581], ["La", "4c", 0.0732, 0.6401, 0.8942], ["La", "4c", 0.1738, 0.247, 0.2414], ["La", "4c", 0.1796, 0.3884, 0.6124], ["Sn", "2a", 0, 0.9412, 0], ["Sn", "4c", 0.124, 0.32, 0.8741], ["Bi", "2b", 0, 0.6961, 0.5], ["Bi", "4c", 0.2495, 0.0675, 0.623]], "relaxed_in": "r²SCAN+rVV10", "starting_structure": "a guess, made by putting other elements into another crystal's structure, and relaxing or resizing it with learned potentials"}, "values": {"curie_temperature_K": 114, "mean_field_temperature_K": 139, "curie_weiss_temperature_K": 139, "model_keeps_the_order": true, "magnon_bandwidth_meV": 322, "mean_spins_with_what_they_induce_μB": {"La1": 0.29, "La2": 0.33, "La3": 0.33, "La4": 0.29}, "chief_couplings": [{"pair": "La3–La3", "distance_Å": 3.67, "neighbours": 1, "J_meV": 4.94}, {"pair": "La1–La2", "distance_Å": 3.74, "neighbours": 1, "J_meV": 4.63}, {"pair": "La1–La2", "distance_Å": 3.77, "neighbours": 1, "J_meV": 3.25}, {"pair": "La4–La4", "distance_Å": 3.77, "neighbours": 1, "J_meV": 2.89}, {"pair": "La2–La2", "distance_Å": 3.79, "neighbours": 1, "J_meV": 5.91}, {"pair": "La3–La4", "distance_Å": 3.8, "neighbours": 1, "J_meV": 5.06}, {"pair": "La3–La4", "distance_Å": 3.84, "neighbours": 1, "J_meV": 3.42}, {"pair": "La2–La3", "distance_Å": 4.66, "neighbours": 2, "J_meV": 1.86}, {"pair": "La1–La1", "distance_Å": 3.9, "neighbours": 1, "J_meV": 3.2}]}, "ground_state": {"method": "r²SCAN+rVV10", "program": "dft", "energy_above_hull_meV_per_atom": 5, "magnetic_order": "ferromagnetic", "kind_of_order_is_decided_in_this_method": false}, "notes_on_the_results": {"notes": ["No d or f shell in it has a moment of over 0.25 μB, so the model takes the atoms with the largest moments for its spins. Such moments needn't act as rigid spins, so its temperatures may be far off.", "In this calculation it is a metal.", "All of one atom's couplings add up to: La1 +32.7, La2 +38.8, La3 +38.3, La4 +32.7 meV. The model fades them out between 12 and 24 Å, and each sum is of the faded ones, though the chief couplings are given whole. Couplings that aren't listed change these sums markedly.", "In the model this order is stable against every small turn, so no spiral, canting or other order lies lower.", "Moments this small change their size as they turn, which the model leaves out, so the temperatures may be wrong by a factor of two or more.", "The magnons are from linear spin-wave theory without anisotropy, and the stiffness D of ħω = Dq² is 682 meV Å², the geometric mean of three principal values that run from 580 to 890. That is an exchange stiffness A of 1.4 pJ/m. But the long waves depend too much on distant couplings for that to be given as a value. The higher magnons would be broadened by the electrons' spin flips. The model holds these small moments at a fixed size, so its magnons may be far off.", "The response is on a k-mesh of 192 points, with a smearing of 0.1 eV.", "A metal's distant couplings converge slowly. In our test on 142 metals of up to 16 atoms, by the force theorem, a k-mesh 1.5 times as fine, with the couplings faded out by 36 Å, changed the mean-field temperature by a median 1%. It changed those stiffnesses and magnon speeds that we would give as values by a median 3%, and one in ten by over 14%, and it reversed the order's stability against small turns in 9 of the metals.", "The remaining notes are on the crystal's structure and ground state.", "The magnetic order is undecided, since the lowest states are too close to rank with confidence. DFT often gives a metal weak moments that the real one lacks, so this one's may not be real."]}, "run_times": {"this_property": ["r²SCAN single point (14 atoms, 32 k-points, spin-polarised, light settings): 33 s on 4 vCPUs (AMD EPYC).", "r²SCAN single point with exchange couplings (14 atoms, 192 k-points, spin-polarised): 19 min on 60 vCPUs (Intel Xeon).", "UppASD, classical Heisenberg Monte Carlo temperature scan with the model's ground state and spin waves (8 spins and 3,820 couplings per cell, supercells of some thousands of spins): 7.5 min on 2 vCPUs (AMD EPYC).", "Together these used 20 vCPU-hours."]}}